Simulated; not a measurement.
{"material": "P-42₁m BaTe₃(001) on P-4m2 InGaAs₂(001) [zincblende (100)]", "family": "junctions of semiconductors and insulators", "design": {"substrate": "InGaAs2", "film": "BaTe3", "fit": 1}, "method": "One abrupt interface between two stoichiometric slabs in vacuum, at 0 K, with the film strained to the substrate. Indices are on the axes of each space group's standard setting. Each crystal was relaxed beforehand in r²SCAN+rVV10 in VASP. The learned potential PET-MAD ranked its faces and endings, and with D3 chose the arrangement, and but for magnetic metals and some other magnets set the film's thinning and inner displacements and each slab's far face, which DFT holds as they are. r²SCAN+rVV10 in our DFT code (PAW, 480 eV, dipole correction) relaxed up to 6 Å on each side of the interface, and the same atoms of each slab alone, for up to three pairs of endings. The values are those of the pair with the highest work of separation less the cost of its two cuts, which is the potential's less what the bare slabs gain in DFT. Band edges are those of the unstrained bulk crystals in HSE06, plus any spin–orbit shift from r²SCAN in VASP, lined up by the atoms' potentials in each slab's middle, and followed to the interface along any field there.", "check_against_measurements": {"summary": "The valence offsets were compared with published measurements on 103 pairs, whatever face was measured, and the conduction offsets on 40, many of them derived from measured gaps. They were 0.91 and 0.93 eV off (root mean square). Half of the valence offsets were within 0.38 eV, but 19 missed by over 1 eV, and the worst by 3.9 eV. Sorted afterwards, those with a face that is said to be made neutral by a partly filled plane, or with a warning of a field, did no better than predicting no change, and those with a gap of over 6 eV were about 1.2 eV off. The work and the dipole are unchecked. About a fifth of the library was added after this comparison: most of its magnets, ordered alloys and semimetals, every crystal of over 24 atoms, and those with Pr, Nd or a noble gas.", "properties": {"valence offset": {"bar": "missed, with a mean error in a change of 0.92 eV, against a bar of 0.35 and 1.76 for predicting no change", "least_change_taken_as_resolved": "0.95 eV"}, "conduction offset": {"bar": "missed, with a mean error in a change of 0.70 eV, against a bar of 0.35 and 1.42 for predicting no change", "least_change_taken_as_resolved": "0.95 eV"}}}, "warnings": ["Under this face, InGaAs₂'s ordered cell has planes with unlike shares of In and Ga, where a random alloy's are alike. So its bare levels and the values belong to this ordering and ending, and needn't be the alloy's.", "InGaAs₂ is a small ordered cell, which stands for a crystal whose mixed atoms are usually disordered. Its gap and band edges may differ from a random one's by a few tenths of an eV.", "Nothing tests how far the two crystals would react in time, or whether this interface could be grown. Other faces, endings or oxygen contents can give very different values."], "caution": "Some of these results are doubtful; see the notes after them.", "substrate": {"formula": "InGaAs2", "space_group": "P-4m2", "lattice_lengths_A": [4.129, 4.129, 5.929], "face": "(001)", "cells_in_the_ending": 2, "outer_planes_before_relaxing": "In, As₂ at 1.6 Å, Ga₂ at 3.0 Å", "on_the_relaxed_bare_face": "each element's outermost atom lies at a depth of 0.0 Å for In, 0.3 Å for As and 1.8 Å for Ga", "hse06_gap_eV": 0.56, "r2scan_rvv10_gap_without_spin_orbit_coupling_eV": 0.33, "spin_orbit_coupling_included": true, "bare_ionisation_energy_eV": 4.55, "bare_electron_affinity_eV": 3.99}, "film": {"formula": "BaTe3", "space_group": "P-42_1m", "lattice_lengths_A": [7.971, 7.971, 4.426], "face": "(001)", "cells_in_the_ending": 1, "outer_planes_before_relaxing": "Te₂, Te at 1.7 Å, Ba₂ at 2.2 Å, Te at 2.7 Å (the cut goes through a plane of Te₄, and leaves it partly filled, with Te₂)", "on_the_relaxed_bare_face": "each element's outermost atom lies at a depth of 0.0 Å for Te and 1.9 Å for Ba", "note": "The lattice lengths are the unstrained crystal's, and the bare levels the strained film's.", "hse06_gap_eV": 1.38, "r2scan_rvv10_gap_without_spin_orbit_coupling_eV": 1.07, "spin_orbit_coupling_included": true, "bare_ionisation_energy_eV": 6.09, "bare_electron_affinity_eV": 4.71}, "fit": "1 cell of BaTe₃(001) on 4 of InGaAs₂(001), with [100] along [010], in 68.2 Å² and 104 atoms; the film is strained by +3.6% and +3.6% in the plane and −2.1% along its normal", "values": {"valence_offset_eV": 0.28, "conduction_offset_eV": 1.11, "work_of_separation_J_per_m2": 0.64, "shortest_distance_across_A": 2.61, "interface_dipole_eV": 1.83, "alignment": "staggered (type II), with the lower conduction edge in InGaAs₂ and the higher valence edge in BaTe₃"}, "standard_errors": {"work_of_separation_J_per_m2": 0.07, "valence_offset_eV": 0.22, "conduction_offset_eV": 0.22, "interface_dipole_eV": 0.21, "shortest_distance_across_A": 0.05}, "definitions": {"valence_offset_eV": "The film's valence edge less the substrate's.", "conduction_offset_eV": "The film's conduction edge less the substrate's.", "work_of_separation_J_per_m2": "The energy to part the interface into two relaxed slabs, with the film still strained.", "shortest_distance_across_A": "The shortest distance between an atom of the substrate and one of the film.", "interface_dipole_eV": "How far joining raises the film's levels against the substrate's, from where a common vacuum level puts them.", "standard_errors": "Rough allowances for tied endings, a field in a slab, charge in r²SCAN's bands or a semimetal's gap on the k-mesh. They aren't statistical, and leave out the method's own error."}, "search": ["the learned potential PET-MAD, with D3's dispersion, relaxed 32 placings of 2 pairs of endings, and has a work of separation of 0.59 J/m² for this one", "InGaAs₂(001) is made neutral by a partly filled outer plane, and ends, before relaxing and in 2 cells of its face, in In, As₂ at 1.6 Å, Ga₂ at 3.0 Å", "BaTe₃ ends, before relaxing and in one cell of its face, in Te₂, Te at 1.7 Å, Ba₂ at 2.2 Å, Te at 2.7 Å (the cut goes through a plane of Te₄, and leaves it partly filled, with Te₂)", "InGaAs₂'s indices are on its ordered cell's axes, and its (001) is the (100) face of its parent zincblende"], "other_endings": ["in the same DFT with InGaAs₂ ending in Ga, As₂ at 1.4 Å, In₂ at 3.0 Å, which ranks 0.10 J/m² behind: valence offset +0.48 eV, conduction offset +1.30 eV, dipole +1.68 eV and work of separation 0.49 J/m², with a bare ionisation energy of 4.89 eV for InGaAs₂ and Te–Ga nearest across (its joined cell's furthest atom, of Te, moved 1.39 Å; less sure, for a field in a slab, charge in r²SCAN's own bands, a rearranged joined cell, a rearranged bare slab and the start of a reaction or of mixing)", "another pair of endings ties with the first, in this ranking or in the potential's alone, so its values could have come first"], "bonding": "shortest distance across 2.61 Å (Te–As, the film's atom first); contacts within 1.17 times their covalent radii and 0.7 Å of both atoms' shortest: Te–As 5.9 per nm² at 2.61–2.69 Å, Te–In 5.9 per nm² at 2.86–3.24 Å", "structure": {"cell_A": [[0.0, 8.257, 0.0], [-8.257, 0.0, 0.0], [0.0, 0.0, 57.6]], "symbols": "In As As Ga Ga As As In In As As Ga Ga As As In In As As Ga Ga As As In In As As Ga Ga As As In In As As Ga Ga As As In In As As Ga Ga As As In In As As Ga Ga As As In In As As Ga Ga As As In Te Te Te Ba Ba Te Te Te Te Te Te Ba Ba Te Te Te Te Te Te Ba Ba Te Te Te Te Te Te Ba Ba Te Te Te Te Te Te Ba Ba Te Te Te", "substrate_atoms": 64, "positions_from_the_learned_potential_A": [[-0.0, 0.0, 6.57], [-8.26, 5.79, 6.82], [-8.26, 2.47, 6.82], [-2.07, 6.19, 8.27], [-2.06, 2.06, 8.27], [-6.18, 4.13, 9.67], [-2.08, 4.13, 9.67], [0.0, 0.0, 11.27], [0.0, 4.13, 11.27], [0.0, 6.19, 12.87], [0.0, 2.06, 12.87], [-2.06, 6.19, 14.23], [-2.06, 2.06, 14.23], [-6.19, 4.13, 15.59], [-2.06, 4.13, 15.59], [0.0, 0.0, 17.2], [0.0, 4.13, 17.2], [0.0, 6.19, 18.8], [0.0, 2.06, 18.8], [-2.06, 6.19, 20.16], [-2.06, 2.06, 20.16], [-6.19, 4.13, 21.52], [-2.06, 4.13, 21.52], [0.0, 0.0, 23.12], [0.0, 4.13, 23.12], [-8.22, 6.19, 24.7], [-0.01, 2.07, 24.78], [-1.97, 6.1, 26.06], [-2.12, 2.05, 26.07], [-6.43, 4.19, 27.56], [-2.02, 4.07, 27.52], [-0.55, 3.43, 29.88], [-4.13, 4.13, 6.57], [-4.13, 1.66, 6.82], [-4.13, 6.6, 6.82], [-6.19, 2.06, 8.27], [-6.19, 6.19, 8.27], [-2.05, 8.26, 9.67], [-6.2, 8.26, 9.67], [-4.13, 4.13, 11.27], [-4.13, 0.0, 11.27], [-4.13, 2.06, 12.87], [-4.13, 6.19, 12.87], [-6.19, 2.06, 14.23], [-6.19, 6.19, 14.23], [-2.06, 0.0, 15.59], [-6.19, 0.0, 15.59], [-4.13, 4.13, 17.2], [-4.13, 0.0, 17.2], [-4.13, 2.06, 18.8], [-4.13, 6.19, 18.8], [-6.19, 2.06, 20.16], [-6.19, 6.19, 20.16], [-2.06, 0.0, 21.52], [-6.19, 0.0, 21.52], [-4.13, 4.13, 23.12], [-4.13, 0.0, 23.12], [-4.16, 2.07, 24.73], [-4.09, 6.19, 24.77], [-6.17, 2.16, 26.12], [-6.19, 6.13, 26.07], [-2.17, 8.18, 27.39], [-6.17, 0.01, 27.42], [-4.21, 7.99, 29.25], [-4.38, 8.17, 51.02], [-7.57, 4.98, 51.03], [-5.97, 6.57, 49.37], [-5.96, 2.47, 49.03], [-1.84, 6.59, 49.03], [-1.81, 2.45, 48.28], [-3.52, 4.14, 46.83], [-0.13, 0.75, 46.84], [-4.28, 8.24, 46.74], [-7.63, 4.89, 46.74], [-5.95, 6.56, 45.16], [-5.95, 2.43, 44.64], [-1.82, 6.56, 44.64], [-1.83, 2.44, 44.11], [-3.45, 4.07, 42.48], [-0.2, 0.81, 42.48], [-4.32, 8.19, 42.47], [-7.58, 4.93, 42.47], [-5.95, 6.56, 40.83], [-5.95, 2.43, 40.3], [-1.82, 6.56, 40.3], [-1.83, 2.44, 39.78], [-3.45, 4.07, 38.14], [-0.2, 0.81, 38.14], [-4.32, 8.19, 38.13], [-7.58, 4.93, 38.13], [-5.95, 6.56, 36.49], [-5.95, 2.43, 35.97], [-1.82, 6.56, 35.97], [-1.83, 2.44, 35.44], [-3.31, 4.22, 33.85], [-0.05, 0.95, 33.83], [-4.24, 0.0, 33.8], [-7.5, 5.02, 34.03], [-5.52, 6.91, 31.65], [-5.77, 2.87, 31.89], [-1.44, 6.7, 31.94], [-2.73, 1.57, 30.78], [-4.21, 4.67, 28.87], [-0.08, 0.31, 28.96]], "relaxed_positions_A": [[-0.0, 0.0, 6.57], [-8.26, 5.79, 6.82], [-8.26, 2.47, 6.82], [-2.07, 6.19, 8.27], [-2.06, 2.06, 8.27], [-6.18, 4.13, 9.67], [-2.08, 4.13, 9.67], [0.0, 0.0, 11.27], [0.0, 4.13, 11.27], [0.0, 6.19, 12.87], [0.0, 2.06, 12.87], [-2.06, 6.19, 14.23], [-2.06, 2.06, 14.23], [-6.19, 4.13, 15.59], [-2.06, 4.13, 15.59], [0.0, 0.0, 17.2], [0.0, 4.13, 17.2], [0.0, 6.19, 18.8], [0.0, 2.06, 18.8], [-2.06, 6.19, 20.16], [-2.06, 2.06, 20.16], [-6.19, 4.13, 21.52], [-2.06, 4.13, 21.52], [0.0, 0.0, 23.12], [0.0, 4.13, 23.12], [-8.23, 6.19, 24.69], [-0.03, 2.07, 24.76], [-1.99, 6.12, 26.08], [-2.14, 2.04, 26.09], [-6.47, 4.17, 27.47], [-2.01, 4.08, 27.52], [-0.39, 3.45, 29.8], [-4.13, 4.13, 6.57], [-4.13, 1.66, 6.82], [-4.13, 6.6, 6.82], [-6.19, 2.06, 8.27], [-6.19, 6.19, 8.27], [-2.05, 8.26, 9.67], [-6.2, 8.26, 9.67], [-4.13, 4.13, 11.27], [-4.13, 0.0, 11.27], [-4.13, 2.06, 12.87], [-4.13, 6.19, 12.87], [-6.19, 2.06, 14.23], [-6.19, 6.19, 14.23], [-2.06, 0.0, 15.59], [-6.19, 0.0, 15.59], [-4.13, 4.13, 17.2], [-4.13, 0.0, 17.2], [-4.13, 2.06, 18.8], [-4.13, 6.19, 18.8], [-6.19, 2.06, 20.16], [-6.19, 6.19, 20.16], [-2.06, 0.0, 21.52], [-6.19, 0.0, 21.52], [-4.13, 4.13, 23.12], [-4.13, 0.0, 23.12], [-4.17, 2.06, 24.71], [-4.09, 6.2, 24.74], [-6.2, 2.11, 26.11], [-6.19, 6.16, 26.06], [-2.18, 8.18, 27.43], [-6.15, 0.0, 27.45], [-4.19, 8.04, 29.4], [-4.33, 8.16, 51.12], [-7.52, 4.97, 51.13], [-5.92, 6.56, 49.47], [-5.9, 2.46, 49.14], [-1.79, 6.58, 49.14], [-1.76, 2.45, 48.39], [-3.47, 4.13, 46.93], [-0.08, 0.74, 46.94], [-4.23, 8.23, 46.84], [-7.58, 4.88, 46.84], [-5.9, 6.56, 45.26], [-5.9, 2.43, 44.74], [-1.77, 6.56, 44.74], [-1.77, 2.43, 44.22], [-3.4, 4.06, 42.58], [-0.14, 0.8, 42.58], [-4.27, 8.19, 42.57], [-7.53, 4.93, 42.57], [-5.9, 6.56, 40.93], [-5.9, 2.43, 40.41], [-1.77, 6.56, 40.41], [-1.77, 2.43, 39.88], [-3.4, 4.06, 38.25], [-0.14, 0.8, 38.25], [-4.27, 8.19, 38.23], [-7.53, 4.93, 38.23], [-5.9, 6.56, 36.6], [-5.9, 2.43, 36.07], [-1.77, 6.56, 36.07], [-1.77, 2.43, 35.55], [-3.32, 4.18, 33.97], [-0.03, 0.88, 33.96], [-4.19, 0.01, 33.82], [-7.47, 5.0, 33.93], [-5.51, 6.84, 31.79], [-5.72, 2.76, 31.96], [-1.5, 6.68, 31.99], [-2.56, 1.66, 30.81], [-4.27, 4.56, 28.81], [-0.07, 0.33, 28.99]], "largest_force_eV_per_A": 0.035}, "notes_on_the_results": {"warnings": ["InGaAs₂'s bare levels, and so the dipole, are those of its partly filled plane, and may be far from a real surface's. So may the line-up, where the crystals hardly bond.", "BaTe₃'s bare levels, and so the dipole, are those of its partly filled plane, and may be far from a real surface's. So may the line-up, where the crystals hardly bond.", "In r²SCAN's narrower gaps the two crystals' bands overlap, so charge that passes between them may make the offsets too small.", "The joined cell has rearranged, moving an atom of Te in BaTe₃ by 1.3 Å, and another search could end elsewhere.", "The crystals have begun to react or mix, and the values include that. These atoms have lost at least half of their shortest bonds to their own crystal, and are bonded to the other: 1 Te of BaTe₃ (from Te to In) and 1 Te of BaTe₃ (from Te to As)."]}, "run_times": ["structure search with the learned potential PET-MAD and D3 (104 atoms): 261 s on 16 vCPUs (AMD EPYC).", "r²SCAN+rVV10 potentials and edges of a bulk crystal in our DFT code, 2 runs (4 to 8 atoms): 6 s each on 16 vCPUs (AMD EPYC).", "HSE06 band edges of a bulk crystal in our DFT code, 2 runs (4 to 8 atoms): 7 to 32 s each on 16 vCPUs (AMD EPYC, Intel Xeon).", "r²SCAN+rVV10 relaxation of a slab in our DFT code, 5 runs (40 to 104 atoms): 48 to 218 s each on 16 vCPUs (AMD EPYC, Intel Xeon).", "r²SCAN+rVV10 single point of a slab in our DFT code, 5 runs (40 to 104 atoms): 75 to 253 s each on 16 vCPUs (AMD EPYC, Intel Xeon)."]}